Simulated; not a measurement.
{"formula": "Sc2AgIn5", "space_group": "Pbam", "property": "plasma frequency and Fermi velocity", "method": {"name": "r²SCAN", "program": "The DFT code and BoltzTraP2 26.3.1", "known_error": "In our tests on 28 metals, its plasma frequencies missed the measured ones by 13% in the median and were mostly too high, most of all in the magnets Fe and FeSn, at 1.7 and 2.6 times the measured."}, "notes": ["BoltzTraP2 interpolated the bands from 1881 irreducible k-points. The sums over the Fermi surface are at 300 K, without spin–orbit coupling. The plasma frequency is Drude's, unscreened. All electrons are taken to have one mean free path λ, which isn't calculated. Correlations that make electrons heavier are left out."], "values": {"plasma_frequency_eV": 4.19, "rms_fermi_velocity_1e5_m_per_s": 6.36, "resistivity_times_mean_free_path_1e-16_ohm_m2": 19.4, "lowest_plasma_frequency_eV": 4.11, "highest_plasma_frequency_eV": 4.31, "resistivity_times_mean_free_path_along_best_axis_1e-16_ohm_m2": 18.1, "resistivity_times_mean_free_path_along_worst_axis_1e-16_ohm_m2": 21.0}, "structure": {"cell": {"a": 6.237, "b": 12.461, "c": 4.456}, "sites": [["Sc", "4g", 0.2273, 0.3689, 0], ["Ag", "2b", 0, 0, 0.5], ["In", "2d", 0, 0.5, 0.5], ["In", "4g", 0.2238, 0.115, 0], ["In", "4h", 0.0157, 0.7575, 0.5]], "relaxed_in": "r²SCAN", "starting_structure": "a guess, made by putting other elements into another crystal's structure, and relaxing or resizing it with learned potentials"}, "ground_state": {"method": "r²SCAN", "program": "dft", "energy_above_hull_meV_per_atom": 0, "magnetic_order": "none"}, "notes_on_the_results": {"notes": ["The plasma frequency is 4.31 eV along c, 4.13 along a and 4.11 along b, with a root mean square of 4.19. On their own k-mesh, these sums have 0.36 states per eV and atom at the Fermi level.", "The resistivity times λ is 18.1 × 10⁻¹⁶ Ω m² along c, 19.5 along a and 21.0 along b, with a harmonic mean of 19.4."]}, "run_times": {"this_property": ["r²SCAN single point with band energies, 10 runs (16 atoms, 140 k-points): from 16 s (bands at 50 k-points) to 64 s (bands at 940 k-points) on 16 vCPUs (AMD EPYC), summing to 6.7 min.", "BoltzTraP2, band interpolation and Boltzmann transport, 5 runs (16 atoms, 8 bands): from 3 s (50 irreducible k-points) to 21 s (1,881 irreducible k-points) on 4 vCPUs (AMD EPYC), summing to 43 s.", "Together these used 1.8 vCPU-hours."]}}